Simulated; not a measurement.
{"material": "P-31m Ta₂N(10-10) on P-3m1 GeSb₄Te₇(0001)", "family": "metals on semiconductors and insulators", "design": {"substrate": "GeSb4Te7", "film": "Ta2N", "fit": 1}, "method": "Our DFT code. r²SCAN+rVV10 with PAW at 480 eV and a dipole correction, on two stoichiometric slabs that meet at one interface, in vacuum. A metal's slab is about 12 Å thick, and another's about 18 to 22 Å, or less in the densest crystals. The learned potential PET-MAD, with D3, thins the strained film, relaxes each slab's far face, and searches the placings of a few stored endings. It moves a magnetic metal, and some other magnets, only as a whole, and those thin as a usual metal does. For up to three pairs of endings, DFT then relaxes up to 6 Å on each side of the interface, with the rest of the film rigid, and the same atoms of each slab alone. The values are those of the pair with the highest work of separation less the cost of its two cuts, which is the potential's less what the bare slabs gain in DFT. Band edges are the unstrained bulk crystals' in HSE06, plus spin–orbit shifts from r²SCAN in VASP where an element is as heavy as Cu (in a magnet, only with Se, Br, Te or I). They are lined up by the atoms' potentials in each slab's middle, and followed to the interface along any field there. Where a metal's carriers enter r²SCAN's own bands, they are read just behind the relaxed atoms. The crystals were relaxed once beforehand in VASP's r²SCAN+rVV10, and PET-MAD ranked their faces.", "check_against_measurements": {"summary": "The barriers were compared with published measurements on 249 pairs, whatever face was measured and with a pair's two barriers related by its measured gap, and were 0.45 eV off for electrons and 0.53 for holes (root mean square), with the largest misses on wide gaps. Their differences between two substrates under one metal beat predicting none, though for electrons only narrowly without the gaps of over 5 eV, but those between two metals on one substrate didn't: they were 0.44 eV off against 0.38, though 70% of those measured at 0.2 eV or more had the right sign. The works were compared with those of 62 pairs, mostly from liquid drops on ceramics or glass and then raised by 28% (the median by which the solid metals' calculated surface energies exceed their liquids' measured surface tensions), and were 0.76 J/m² too high on average, most of all on nitrides, SiC and diamond, and their differences were worse than predicting none (1.04 against 0.54 J/m²). The dipole is unchecked. Where two metals' barriers were calculated to differ by 0.65 eV or more, the measured difference was typically a third of that, so a ranking of metals is the calculation's, and may not hold in real contacts. The 25 electron barriers that were calculated at 0.6 eV or less, with 1.5 eV or more for holes, were 0.5 eV too low on average. About a fifth of the library was added after this comparison: most of its magnets, ordered alloys and semimetals, every crystal of over 24 atoms, and those with Pr, Nd or a noble gas. Eleven electron barriers with those metals, seven of them Cr's, were then 0.77 eV off, or 0.43 without Cr on BN, which was 2.2 eV too low. Three more were stopped unfinished.", "properties": {"electron barrier": {"bar": "missed, with an error in a change of substrate of 0.63 eV, against a bar of 0.40 and 1.31 for predicting no change", "least_change_taken_as_resolved": "0.65 eV"}, "hole barrier": {"bar": "missed, with an error in a change of substrate of 0.80 eV, against a bar of 0.40 and 1.71 for predicting no change", "least_change_taken_as_resolved": "0.8 eV"}}, "failed": {"a barrier's change between two metals on one substrate": "an error of 0.44 eV, against a bar of 0.40 and 0.38 for predicting no change", "work of separation": "an error in a change of 1.04 J/m², against a bar of 0.45 and 0.54 for predicting no change"}}, "known_limit": "Against measurements of liquid metals on crystals with a gap, this method's works of separation did worse than predicting no change. They are those of ideal, clean faces, and can be many times the measured ones, above all on diamond, SiC and nitrides.", "no_result": "The band edges of bulk GeSb₄Te₇ couldn't be calculated, so no DFT was run on the interface. The electrons did not reach self-consistency.", "run_times": ["structure search with the learned potential PET-MAD and D3 (141 atoms): 226 s on 16 vCPUs (AMD EPYC).", "r²SCAN+rVV10 potentials and edges of a bulk crystal in our DFT code (12 atoms): 17 s on 16 vCPUs (AMD EPYC).", "HSE06 band edges of a bulk crystal in our DFT code (12 atoms): 36 s on 16 vCPUs (AMD EPYC).", "a step, with no result: 393 s on 16 vCPUs (AMD EPYC)."]}